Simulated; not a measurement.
{"formula": "RaSrAl4O8", "space_group": "Imm2", "property": "band gap", "method": {"name": "HSE06, without phonons or spin–orbit coupling, but for the values that name the coupling", "program": "dft", "known_error": "In our tests on crystals other than halides to which it gave 4 to 6 eV, HSE06 missed 14 measured band gaps by 0.4 eV on average, nearly always too narrow, and 28 edges of absorption by as much, either way."}, "notes": ["HSE06's band edges were sought on its k-mesh, at points where the ground state's bands lie at or near their edges, and where its own levels pointed to a narrower gap. So a place that symmetry doesn't fix is usually taken from those bands, and is only rough.", "The change that spin–orbit coupling makes to the gap is from HSE06 made self-consistent with it.", "Coordinates of k are in the reciprocal axes of the conventional cell.", "The remaining notes are on the crystal's structure and ground state.", "Nearly all the compounds of Ra from which the hull is built are copies of like elements' compounds, so a missing competing phase is likelier than usual."], "structure": {"cell": {"a": 8.423, "b": 9.19, "c": 5.089}, "sites": [["Ra", "2a", 0, 0, 0], ["Sr", "2b", 0, 0.5, 0.4458], ["Al", "8e", 0.2013, 0.3327, 0.9634], ["O", "4c", 0.2173, 0, 0.5655], ["O", "4d", 0, 0.329, 0.05], ["O", "8e", 0.2141, 0.3194, 0.6187]], "relaxed_in": "r²SCAN", "starting_structure": "a guess, made by putting other elements into another crystal's structure, with its cell estimated from like compounds, by learned potentials and a fit to DFT's volumes"}, "values": {"band_gap_eV": 5.98, "gap_type": "indirect", "valence_top_at": "near k = (0, 0, 0.48)", "conduction_bottom_at": "Γ", "least_direct_gap_eV": 6.32, "least_direct_gap_at": "Γ", "band_gap_with_spin_orbit_eV": 5.98, "least_direct_gap_with_spin_orbit_eV": 6.31}, "ground_state": {"method": "r²SCAN", "program": "dft", "energy_above_hull_meV_per_atom": 0, "band_gap_eV": 5.0, "band_gap_with_spin_orbit_eV": 5.0, "magnetic_order": "none"}, "run_times": {"this_property": ["HSE06 single point with band energies, 2 runs (14 atoms, bands at 1 k-point): 16 s (24 k-points) and 19 s (32 k-points) on 16 vCPUs (Intel Xeon).", "HSE06+SOC single point with band energies (14 atoms, 24 k-points, bands at 1 k-point): 4.0 min on 32 vCPUs (Intel Xeon).", "Together these used 2.3 vCPU-hours."]}}